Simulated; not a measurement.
{"property": "segregation of a dopant, solute or vacancy to a planar fault", "host": "Al3Sc", "host_structure": "L1₂", "fault": "antiphase boundary on (1 1 1), with a shift of 1/2[1 -1 0]", "guest": "Nb on a site of Sc", "series": ["Guests on sites of Sc at the antiphase boundary on (1 1 1), with a shift of 1/2[1 -1 0] in L1₂ Al3Sc"], "definition": "A segregation energy is that of the cell with the guest at a site, less that with it at the reference, 10.6 Å from the fault's middle. A negative one means that the fault binds the guest.", "method": "r²SCAN in VASP 6.6.1, with plane waves and PAW, in a fixed periodic cell of 120 sites, in which the faults lie 24 Å apart and the guest 10.0 Å from its images. The learned potential PET-MAD, which knows no charge, relaxed 15 starts, with the guest or its neighbours pushed off each site. r²SCAN relaxed every atom, from each ideal site, with no shake to break a start's symmetry. It took the PAW files Sc_sv, Al and Nb_sv, and our own optimiser moved the atoms. Any Bader charges are critic2's, on VASP's grid, and any moments are within the PAW spheres. The plane waves had a cutoff of 370 eV, with Gaussian smearing of 0.2 eV, and energies are taken to zero width. It was relaxed on 3×3×1 k-points, and its energy is on 7×7×2. Each final structure was run with and without spin, on the coarser mesh, and the lower state kept. PBEsol and RPBE repeated the main sites as single points on r²SCAN's structures, at 370 and 370 eV. The structures were scaled by 0.997 for PBEsol and 1.012 for RPBE, which brings the pure host to that functional's own volume. There is no spin–orbit coupling, and no vibration or temperature. Neighbours are listed out to 3.52 Å, or to 1.22 times the nearest one's distance if that is more. The clean fault's and the perfect crystal's values are from smaller cells, with their own meshes and cutoffs.", "known_errors": "These segregation energies haven't been checked against measurements. Wider or longer cells, or denser k-meshes, moved the energies of ten substitutional solutes in nonmagnetic elemental metals by 0.005 eV (5%) on average, and at most by 0.02. Larger cells weren't tried in compounds. A search with three times the starts and no symmetry changed one of 13 cases drawn at random, none of them an interstitial, by over 0.01 eV. That was Ni in TiN, by 0.06, which can leave its site in several directions. A metal's expansion is an estimate, corrected by the finer mesh's stress and a guessed stiffness, and can differ by 0.05 Å from its relaxed structure's. Any checks and tests that are quoted were made in another program, our DFT code, on like cells. On six nonmagnetic solutes in metals, the two programs' segregation energies differed on average by 0.005 eV (6%) in r²SCAN, and 0.006 (9%) in PBEsol and RPBE.", "doubts": ["Some of these results are doubtful; see the notes after them."], "segregation_energy_on_the_site_nearest_the_fault's_middle_eV": {"r2SCAN": -0.419, "PBEsol": -0.402, "RPBE": -0.382}, "agreement": "The methods agree on the sign. They span 0.037, or 9% of their mean size.", "sites": [{"height_ang": -1.25, "segregation_energy_eV": {"r2SCAN": -0.419, "PBEsol": -0.402, "RPBE": -0.382}, "r2SCAN": {"without_the_guest": {"neighbours_ang": "1 Al at 2.818, 2 Al at 2.831, 4 Al at 2.893, 2 Al at 2.900, 2 Al at 3.034, 1 Sc at 3.127"}, "neighbours_ang": "1 Al at 2.725, 2 Al at 2.757, 2 Al at 2.853, 2 Al at 2.865, 2 Al at 2.875, 2 Al at 3.048, 1 Sc at 3.159", "move_off_the_site_ang": 0.08, "bader_charge_e": -0.4, "segregation_on_the_coarser_mesh_eV": -0.416}}, {"height_ang": -3.52, "segregation_energy_eV": {"r2SCAN": -0.08, "PBEsol": -0.093, "RPBE": -0.084}, "r2SCAN": {"without_the_guest": {"neighbours_ang": "6 Al at 2.889, 3 Al at 2.907, 1 Al at 2.929, 2 Al at 2.984"}, "neighbours_ang": "1 Al at 2.823, 2 Al at 2.832, 4 Al at 2.861, 2 Al at 2.867, 1 Al at 2.917, 2 Al at 2.986", "move_off_the_site_ang": 0.07, "bader_charge_e": -0.2, "segregation_on_the_coarser_mesh_eV": -0.069}}, {"height_ang": -5.89, "segregation_energy_eV": {"r2SCAN": 0.038}, "r2SCAN": {"without_the_guest": {"neighbours_ang": "1 Al at 2.879, 8 Al at 2.889, 3 Al at 2.902"}, "neighbours_ang": "1 Al at 2.839, 2 Al at 2.856, 4 Al at 2.869, 4 Al at 2.874, 1 Al at 2.878", "move_off_the_site_ang": 0.01, "bader_charge_e": -0.2, "segregation_on_the_coarser_mesh_eV": 0.036}}, {"height_ang": -8.27, "segregation_energy_eV": {"r2SCAN": -0.038}, "r2SCAN": {"without_the_guest": {"neighbours_ang": "3 Al at 2.883, 6 Al at 2.889, 3 Al at 2.899"}, "neighbours_ang": "2 Al at 2.846, 1 Al at 2.852, 5 Al at 2.868, 4 Al at 2.874", "move_off_the_site_ang": 0.01, "bader_charge_e": -0.3, "segregation_on_the_coarser_mesh_eV": -0.05}}, {"height_ang": -10.63, "role": "the reference", "stands_at_eV": 0.0, "r2SCAN": {"without_the_guest": {"neighbours_ang": "10 Al at 2.890, 2 Al at 2.895"}, "neighbours_ang": "3 Al at 2.859, 9 Al at 2.869", "move_off_the_site_ang": 0.01, "bader_charge_e": -0.3}}], "change_in_the_fault's_energy_for_each_percent_of_those_sites_mJ_per_m2": {"about": "It's an estimate for dilute guests spread at random, with no segregation. One part sums the energies on the 6 atomic planes of Sc nearest the fault, and is uncertain by about 1.3, from the reference alone. The other is from the fault's own stress, as each per cent changes the lattice by −0.034%, taken as alike along all axes.", "r2SCAN": -5.0, "its_parts": {"from_the_sites": -5.1, "from_the_lattice": 0.1}}, "relaxation_volume_at_the_reference_from_the_cell's_pressure_r2SCAN_ang3": -7.0, "clean_fault_r2SCAN": {"energy_mJ_per_m2": 604, "expansion_along_the_normal_ang": 0.19, "volume_for_each_site_ang3": 17.21}, "perfect_crystal_r2SCAN": {"space_group": "Pm-3m (221)", "unstrained_cell_to_which_the_indices_refer": {"a_ang": 4.086, "b_ang": 4.086, "c_ang": 4.086, "alpha": 90.0, "beta": 90.0, "gamma": 90.0}, "bulk_modulus_at_fixed_shape_and_sites_GPa": 94}, "structures_r2SCAN": {"about": "The atoms are those nearest the guest, in Å from it, with z along the fault's normal.", "cell_ang": [[8.668, -5.004, 0.0], [0.0, 10.009, 0.0], [-1.323, -0.764, 23.809]], "at_a_height_of_-1.25_ang": ["Nb 0.000 0.000 0.000", "Al 1.425 0.822 -2.173", "Al -1.469 0.820 -2.184", "Al -0.025 -1.682 -2.184", "Al 1.407 -2.469 0.246", "Al -1.435 2.453 0.246", "Al 2.851 0.007 0.281", "Al 1.431 2.466 0.281", "Al -1.421 -2.484 0.281", "Al -2.862 0.011 0.281", "Al 1.493 -0.773 2.542", "Al 0.077 1.680 2.542", "Sc -1.358 -0.784 2.743", "Sc 2.864 -1.682 -2.186", "Sc -0.025 3.322 -2.186", "Sc -2.911 -1.681 -2.173", "Al 0.073 -3.318 2.652", "Al -2.837 1.722 2.652", "Al 2.988 1.725 2.643", "Al 1.410 -0.850 -4.556", "Al -0.031 1.646 -4.556", "Al -1.465 -0.846 -4.554", "Al 4.298 0.824 -2.181", "Al 2.863 3.311 -2.181", "Al -2.919 3.306 -2.181", "Al 1.403 -4.181 -2.181", "Al 4.319 2.494 0.230", "Al -4.344 2.501 0.281", "Al -0.006 -5.013 0.281", "Al -2.804 -3.291 2.583"], "at_the_reference": ["Nb 0.000 0.000 0.000", "Al 1.437 0.830 -2.328", "Al 0.000 -1.659 -2.329", "Al -1.436 0.830 -2.329", "Al 1.434 2.484 0.007", "Al 2.869 0.000 0.007", "Al 1.429 -0.830 2.345", "Al -0.004 1.652 2.345", "Al -1.436 -0.829 2.341", "Al 1.434 -2.485 0.008", "Al -1.435 2.484 0.008", "Al -1.437 -2.485 0.008", "Al -2.870 -0.002 0.008", "Sc 2.887 1.667 2.351", "Sc -2.892 -1.670 -2.347", "Sc 2.892 -1.670 -2.347", "Sc 0.000 3.340 -2.347", "Sc -0.005 -3.342 2.350", "Sc -2.897 1.667 2.350", "Al 4.327 0.840 -2.343", "Al 2.891 3.328 -2.343", "Al 1.438 -4.168 -2.343", "Al -2.890 3.329 -2.343", "Al -1.442 -0.832 -4.709", "Al 1.446 -0.832 -4.712", "Al 0.003 1.669 -4.712", "Al -1.442 0.830 4.716", "Al -0.002 -1.664 4.716", "Al 4.333 2.502 0.008", "Al -1.444 4.167 2.361"]}, "notes_on_the_results": {"doubts": ["The two farthest sites differ by 0.038 eV, or 9% of the largest energy near the fault, so the reference is that uncertain."]}, "run_times": ["r²SCAN relaxation of the perfect crystal, in VASP (4 atoms): 449 s on 16 vCPUs (AMD EPYC).", "a search of a boundary's structures on the learned potential PET-MAD (40 atoms): 44 s on 16 vCPUs (AMD EPYC).", "r²SCAN relaxation of a fault, with single points of it and of the perfect crystal, in VASP (40 atoms): 6,712 s on 32 vCPUs (AMD EPYC).", "a search of a guest's sites and forms on the learned potential PET-MAD (120 atoms): 41 s on 16 vCPUs (AMD EPYC).", "r²SCAN runs of the wide cell without a guest, in VASP, 2 runs (120 atoms): 6,407 to 8,049 s each on 32 vCPUs (AMD EPYC).", "r²SCAN relaxation and single point of a guest at one site, in VASP, 5 runs (120 atoms): 5,949 to 7,214 s each on 32 vCPUs (AMD EPYC).", "PBEsol search for the perfect crystal's volume, in VASP (4 atoms): 79 s on 16 vCPUs (AMD EPYC).", "PBEsol single points on r²SCAN's structures, in VASP, 3 runs (120 atoms): 2,758 to 3,535 s each on 32 vCPUs (AMD EPYC, Intel Xeon).", "RPBE search for the perfect crystal's volume, in VASP (4 atoms): 104 s on 16 vCPUs (AMD EPYC).", "RPBE single points on r²SCAN's structures, in VASP, 3 runs (120 atoms): 2,279 to 4,311 s each on 32 vCPUs (AMD EPYC, Intel Xeon)."]}